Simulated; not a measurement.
{"material": "Amm2 BaTiO₃(010) on P2₁/c La₂Si₂O₇(011)", "family": "junctions of semiconductors and insulators", "design": {"substrate": "La2Si2O7", "film": "BaTiO3 Amm2", "fit": 1}, "method": "One abrupt interface between two stoichiometric slabs in vacuum, at 0 K, with the film strained to the substrate. Indices are on the axes of each space group's standard setting. Each crystal was relaxed beforehand in r²SCAN+rVV10 in VASP. The learned potential PET-MAD ranked its faces and endings, and with D3 chose the arrangement, and but for magnetic metals and some other magnets set the film's thinning and inner displacements and each slab's far face, which DFT holds as they are. r²SCAN+rVV10 in our DFT code (PAW, 480 eV, dipole correction) relaxed up to 6 Å on each side of the interface, and the same atoms of each slab alone, for up to three pairs of endings. The values are those of the pair with the highest work of separation less the cost of its two cuts, which is the potential's less what the bare slabs gain in DFT. Band edges are those of the unstrained bulk crystals in HSE06, plus any spin–orbit shift from r²SCAN in VASP, lined up by the atoms' potentials in each slab's middle, and followed to the interface along any field there.", "check_against_measurements": {"summary": "The valence offsets were compared with published measurements on 103 pairs, whatever face was measured, and the conduction offsets on 40, many of them derived from measured gaps. They were 0.91 and 0.93 eV off (root mean square). Half of the valence offsets were within 0.38 eV, but 19 missed by over 1 eV, and the worst by 3.9 eV. Sorted afterwards, those with a face that is said to be made neutral by a partly filled plane, or with a warning of a field, did no better than predicting no change, and those with a gap of over 6 eV were about 1.2 eV off. The work and the dipole are unchecked. About a fifth of the library was added after this comparison: most of its magnets, ordered alloys and semimetals, every crystal of over 24 atoms, and those with Pr, Nd or a noble gas.", "properties": {"valence offset": {"bar": "missed, with a mean error in a change of 0.92 eV, against a bar of 0.35 and 1.76 for predicting no change", "least_change_taken_as_resolved": "0.95 eV"}, "conduction offset": {"bar": "missed, with a mean error in a change of 0.70 eV, against a bar of 0.35 and 1.42 for predicting no change", "least_change_taken_as_resolved": "0.95 eV"}}}, "warnings": ["Only those faces of La₂Si₂O₇ that have small cells were tried, so it may have one of lower energy.", "Nothing tests how far the two crystals would react in time, or whether this interface could be grown. Other faces, endings or oxygen contents can give very different values."], "caution": "Some of these results are doubtful; see the notes after them.", "substrate": {"formula": "La2Si2O7", "space_group": "P2_1/c", "lattice_lengths_A": [5.424, 8.746, 14.177], "face": "(011)", "cells_in_the_ending": 1, "outer_planes_before_relaxing": "La, La at 0.4 Å, O₂ at 0.9 Å, O₃ at 1.4 Å (the cut goes through a plane of La₂O, and leaves it partly filled, with La)", "on_the_relaxed_bare_face": "each element's outermost atom lies at a depth of 0.0 Å for La, 0.2 Å for O and 1.2 Å for Si", "hse06_gap_eV": 6.95, "r2scan_rvv10_gap_without_spin_orbit_coupling_eV": 5.57, "spin_orbit_coupling_included": true, "bare_ionisation_energy_eV": 5.21, "bare_electron_affinity_eV": -1.74}, "film": {"formula": "BaTiO3", "space_group": "Amm2", "lattice_lengths_A": [3.972, 5.668, 5.683], "face": "(010)", "cells_in_the_ending": 1, "outer_planes_before_relaxing": "O, BaTiO at 1.4 Å, O₂ at 2.8 Å (the cut goes through a plane of O₂, and leaves it partly filled, with O)", "on_the_relaxed_bare_face": "each element's outermost atom lies at a depth of 0.0 Å for O, 1.0 Å for Ba and 1.3 Å for Ti", "note": "The lattice lengths are the unstrained crystal's, and the bare levels the strained film's.", "hse06_gap_eV": 3.52, "r2scan_rvv10_gap_without_spin_orbit_coupling_eV": 2.44, "spin_orbit_coupling_included": true, "bare_ionisation_energy_eV": 7.26, "bare_electron_affinity_eV": 3.74}, "fit": "4 cells of BaTiO₃(010) on 1 of La₂Si₂O₇(011), with [001] along [100], in 85.6 Å² and 272 atoms; the film is strained by −0.6% and −4.6% in the plane and +1.1% along its normal", "values": {"valence_offset_eV": -0.34, "conduction_offset_eV": -3.78, "work_of_separation_J_per_m2": 1.09, "shortest_distance_across_A": 2.33, "interface_dipole_eV": 1.71, "alignment": "staggered (type II), with the lower conduction edge in BaTiO₃ and the higher valence edge in La₂Si₂O₇"}, "standard_errors": {"valence_offset_eV": 0.06, "conduction_offset_eV": 0.06, "interface_dipole_eV": 0.06}, "definitions": {"valence_offset_eV": "The film's valence edge less the substrate's.", "conduction_offset_eV": "The film's conduction edge less the substrate's.", "work_of_separation_J_per_m2": "The energy to part the interface into two relaxed slabs, with the film still strained.", "shortest_distance_across_A": "The shortest distance between an atom of the substrate and one of the film.", "interface_dipole_eV": "How far joining raises the film's levels against the substrate's, from where a common vacuum level puts them.", "standard_errors": "Rough allowances for tied endings, a field in a slab, charge in r²SCAN's bands or a semimetal's gap on the k-mesh. They aren't statistical, and leave out the method's own error."}, "search": ["the learned potential PET-MAD, with D3's dispersion, relaxed 32 placings, and has a work of separation of 1.17 J/m² for this one", "La₂Si₂O₇ ends, before relaxing and in one cell of its face, in La, La at 0.4 Å, O₂ at 0.9 Å, O₃ at 1.4 Å (the cut goes through a plane of La₂O, and leaves it partly filled, with La)", "BaTiO₃ ends, before relaxing and in one cell of its face, in O, BaTiO at 1.4 Å, O₂ at 2.8 Å (the cut goes through a plane of O₂, and leaves it partly filled, with O)"], "other_endings": [], "bonding": "shortest distance across 2.33 Å (O–La, the film's atom first); contacts within 1.17 times their covalent radii and 0.7 Å of both atoms' shortest: O–La 5.8 per nm² at 2.33–2.78 Å, Ba–O 7.0 per nm² at 2.57–3.11 Å, Ba–Si 1.2 per nm² at 3.26 Å", "structure": {"cell_A": [[5.424, 0.0, 0.0], [-0.094, 15.782, 0.0], [0.0, 0.0, 56.0]], "symbols": "La La O O O O O La O Si O O Si O Si Si O O O La O O O O La O O O Si Si O Si O O Si O La O O O O O La La La La O O O O O La O Si O O Si O Si Si O O O La O O O O La O O O Si Si O Si O O Si O La O O O O O La La La La O O O O O La O Si O O Si O Si Si O O O La O O O O La O O O Si Si O Si O O Si O La O O O O O La La O Ba Ti O O O Ba Ti O O O Ba Ti O O O Ba Ti O O O Ba Ti O O O Ba Ti O O O Ba Ti O O O Ba Ti O O O Ba Ti O O O Ba Ti O O O Ba Ti O O O Ba Ti O O O Ba Ti O O O Ba Ti O O O Ba Ti O O O Ba Ti O O O Ba Ti O O O Ba Ti O O O Ba Ti O O O Ba Ti O O O Ba Ti O O O Ba Ti O O O Ba Ti O O O Ba Ti O O O Ba Ti O O O Ba Ti O O O Ba Ti O O O Ba Ti O O", "substrate_atoms": 132, "positions_from_the_learned_potential_A": [[4.16, 8.81, 6.78], [4.36, 2.79, 6.98], [2.6, 10.46, 6.99], [-0.06, 10.71, 7.35], [1.25, 2.45, 7.21], [4.0, 0.8, 7.59], [0.51, 7.66, 7.44], [3.93, 12.67, 7.99], [2.92, 4.25, 8.18], [1.4, 10.67, 8.09], [3.04, 7.55, 8.3], [0.16, 4.46, 8.25], [1.49, 3.54, 8.38], [5.3, 14.54, 8.66], [1.48, 7.85, 8.73], [4.06, 15.57, 8.84], [1.75, 12.05, 8.82], [2.79, 14.56, 8.98], [1.4, 9.43, 9.16], [4.2, 5.78, 9.63], [1.45, 2.93, 9.93], [1.0, 6.94, 9.96], [4.53, 12.32, 10.07], [4.27, 0.71, 10.19], [1.28, 13.65, 10.57], [3.96, 10.02, 11.15], [2.75, 4.85, 11.31], [3.74, 7.36, 11.4], [1.52, 3.78, 11.31], [4.14, 11.61, 11.46], [0.16, 4.64, 11.59], [4.21, 0.27, 11.74], [-0.08, 15.01, 12.09], [2.79, 12.22, 12.13], [3.97, 8.76, 12.14], [2.75, 15.26, 12.17], [1.4, 6.82, 12.29], [-0.04, 11.92, 12.46], [1.87, 2.88, 12.61], [4.5, 1.54, 12.7], [5.34, 8.67, 13.03], [2.75, 8.84, 13.24], [4.08, 3.81, 13.43], [1.36, 0.88, 13.59], [4.07, 13.66, 13.86], [1.35, 10.73, 14.02], [2.68, 5.7, 14.21], [0.09, 5.87, 14.42], [0.93, 13.0, 14.76], [3.55, 11.66, 14.85], [0.04, 2.62, 15.0], [4.02, 7.72, 15.16], [2.58, 15.06, 15.29], [1.45, 5.78, 15.32], [2.63, 2.32, 15.33], [-0.01, 15.32, 15.36], [1.21, 14.27, 15.71], [5.3, 9.88, 15.82], [1.28, 2.92, 16.01], [3.94, 10.74, 16.11], [1.74, 7.15, 16.12], [2.71, 9.69, 16.22], [1.45, 4.51, 16.32], [4.11, 0.99, 16.8], [1.22, 13.83, 17.27], [0.89, 2.11, 17.35], [4.54, 7.59, 17.39], [4.11, 11.64, 17.46], [1.32, 8.71, 17.93], [3.98, 5.18, 18.41], [2.71, 0.0, 18.51], [3.69, 2.54, 18.62], [1.39, 14.73, 18.62], [4.15, 6.77, 18.72], [0.03, 15.59, 18.91], [4.12, 11.21, 19.02], [5.34, 10.16, 19.37], [2.79, 7.38, 19.41], [3.97, 3.91, 19.42], [2.75, 10.42, 19.45], [1.4, 1.97, 19.57], [5.38, 7.08, 19.74], [1.78, 13.81, 19.89], [4.4, 12.47, 19.98], [5.34, 3.82, 20.31], [2.75, 3.99, 20.52], [3.98, 14.75, 20.71], [1.26, 11.81, 20.87], [4.07, 8.82, 21.14], [1.35, 5.88, 21.3], [2.68, 0.85, 21.49], [0.09, 1.02, 21.7], [0.93, 8.15, 22.04], [3.55, 6.81, 22.13], [-0.05, 13.55, 22.28], [4.02, 2.88, 22.44], [2.58, 10.21, 22.57], [1.45, 0.94, 22.6], [2.51, 13.25, 22.65], [-0.01, 10.48, 22.51], [1.2, 9.44, 22.95], [5.27, 5.09, 23.15], [1.16, 13.85, 23.33], [3.91, 5.95, 23.46], [1.75, 2.34, 23.33], [2.71, 4.86, 23.47], [1.33, 15.47, 23.61], [4.05, 11.8, 24.17], [1.01, 8.98, 24.46], [0.72, 13.14, 24.7], [4.65, 2.46, 24.62], [4.02, 6.73, 24.9], [1.15, 4.02, 25.1], [3.7, 0.25, 25.82], [2.5, 10.82, 25.67], [3.43, 13.4, 25.79], [1.21, 9.84, 25.83], [4.03, 1.86, 25.95], [-0.02, 10.88, 26.06], [3.83, 6.11, 26.44], [4.99, 4.98, 26.63], [2.62, 2.53, 26.41], [3.92, 14.63, 26.67], [2.34, 5.49, 26.53], [1.44, 12.59, 26.9], [5.06, 2.03, 27.18], [1.36, 8.8, 27.0], [4.0, 7.03, 27.77], [0.01, 14.57, 27.19], [2.92, 14.71, 27.94], [1.04, 6.96, 28.04], [1.48, 0.63, 27.36], [2.0, 5.05, 49.22], [3.32, 7.02, 48.2], [0.82, 5.03, 47.93], [0.49, 7.03, 48.04], [1.94, 5.05, 46.53], [4.59, 5.06, 46.64], [0.64, 7.0, 45.12], [3.43, 4.99, 45.17], [3.32, 7.04, 45.16], [4.67, 5.06, 43.73], [1.96, 5.06, 43.72], [3.35, 6.99, 42.29], [0.69, 4.96, 42.28], [0.61, 7.04, 42.29], [1.96, 5.06, 40.86], [4.67, 5.06, 40.86], [0.64, 6.99, 39.42], [3.4, 4.96, 39.42], [3.32, 7.04, 39.43], [4.67, 5.06, 38.0], [1.96, 5.06, 37.99], [3.35, 6.99, 36.56], [0.69, 4.96, 36.55], [0.61, 7.04, 36.56], [1.96, 5.04, 35.15], [4.68, 5.05, 35.12], [0.61, 6.97, 33.75], [3.42, 4.93, 33.7], [3.29, 7.03, 33.72], [4.63, 5.08, 32.3], [1.95, 5.02, 32.31], [3.3, 6.95, 30.83], [0.74, 4.93, 31.01], [0.4, 6.92, 30.7], [1.69, 5.01, 29.48], [2.03, 1.11, 49.22], [3.35, 3.07, 48.2], [0.84, 1.08, 47.93], [0.51, 3.08, 48.04], [1.97, 1.11, 46.53], [4.61, 1.11, 46.64], [0.66, 3.05, 45.12], [3.46, 1.04, 45.17], [3.34, 3.1, 45.16], [4.69, 1.11, 43.73], [1.98, 1.11, 43.72], [3.37, 3.04, 42.29], [0.71, 1.02, 42.28], [0.63, 3.1, 42.29], [1.98, 1.11, 40.86], [4.7, 1.11, 40.86], [0.66, 3.04, 39.42], [3.42, 1.02, 39.42], [3.35, 3.1, 39.43], [4.69, 1.11, 38.0], [1.98, 1.11, 37.99], [3.37, 3.04, 36.56], [0.71, 1.02, 36.55], [0.63, 3.1, 36.56], [1.98, 1.09, 35.14], [4.71, 1.08, 35.09], [0.66, 3.04, 33.76], [3.47, 1.06, 33.66], [3.36, 3.07, 33.77], [4.69, 1.04, 32.25], [1.98, 1.16, 32.28], [3.68, 3.61, 28.71], [0.81, 1.3, 30.97], [0.24, 3.08, 30.78], [1.93, 1.34, 29.49], [1.96, 12.94, 49.22], [3.28, 14.91, 48.2], [0.77, 12.92, 47.93], [0.44, 14.92, 48.04], [1.9, 12.94, 46.53], [4.54, 12.95, 46.64], [0.59, 14.89, 45.12], [3.38, 12.88, 45.17], [3.27, 14.93, 45.16], [4.62, 12.95, 43.73], [1.91, 12.95, 43.72], [3.3, 14.88, 42.29], [0.64, 12.86, 42.28], [0.56, 14.93, 42.29], [1.91, 12.95, 40.86], [4.63, 12.95, 40.86], [0.59, 14.88, 39.42], [3.35, 12.86, 39.42], [3.27, 14.93, 39.43], [4.62, 12.95, 38.0], [1.91, 12.95, 37.99], [3.3, 14.88, 36.56], [0.64, 12.86, 36.55], [0.56, 14.93, 36.56], [1.92, 12.93, 35.11], [4.64, 12.94, 35.04], [0.59, 14.91, 33.71], [3.36, 12.9, 33.67], [3.25, 14.92, 33.66], [4.52, 12.98, 32.09], [1.89, 12.97, 32.22], [3.26, 15.03, 30.55], [0.68, 13.05, 30.91], [0.5, 14.97, 30.7], [1.63, 12.71, 29.44], [1.98, 9.0, 49.22], [3.3, 10.96, 48.2], [0.8, 8.97, 47.93], [0.46, 10.97, 48.04], [1.92, 9.0, 46.53], [4.57, 9.0, 46.64], [0.61, 10.94, 45.12], [3.41, 8.93, 45.17], [3.3, 10.99, 45.16], [4.65, 9.01, 43.73], [1.94, 9.01, 43.72], [3.33, 10.93, 42.29], [0.66, 8.91, 42.28], [0.59, 10.99, 42.29], [1.94, 9.01, 40.86], [4.65, 9.01, 40.86], [0.62, 10.93, 39.42], [3.37, 8.91, 39.42], [3.3, 10.99, 39.43], [4.65, 9.01, 38.0], [1.94, 9.01, 37.99], [3.33, 10.93, 36.56], [0.66, 8.91, 36.55], [0.59, 10.99, 36.56], [1.94, 9.02, 35.16], [4.67, 9.01, 35.08], [0.59, 10.95, 33.71], [3.37, 8.91, 33.71], [3.28, 11.01, 33.61], [4.5, 8.91, 32.19], [1.86, 8.95, 32.37], [3.22, 10.94, 30.65], [0.71, 9.01, 30.99], [0.41, 10.86, 30.89], [1.89, 8.84, 29.67]], "relaxed_positions_A": [[4.16, 8.81, 6.78], [4.36, 2.79, 6.98], [2.6, 10.46, 6.99], [-0.06, 10.71, 7.35], [1.25, 2.45, 7.21], [4.0, 0.8, 7.59], [0.51, 7.66, 7.44], [3.93, 12.67, 7.99], [2.92, 4.25, 8.18], [1.4, 10.67, 8.09], [3.04, 7.55, 8.3], [0.16, 4.46, 8.25], [1.49, 3.54, 8.38], [5.3, 14.54, 8.66], [1.48, 7.85, 8.73], [4.06, 15.57, 8.84], [1.75, 12.05, 8.82], [2.79, 14.56, 8.98], [1.4, 9.43, 9.16], [4.2, 5.78, 9.63], [1.45, 2.93, 9.93], [1.0, 6.94, 9.96], [4.53, 12.32, 10.07], [4.27, 0.71, 10.19], [1.28, 13.65, 10.57], [3.96, 10.02, 11.15], [2.75, 4.85, 11.31], [3.74, 7.36, 11.4], [1.52, 3.78, 11.31], [4.14, 11.61, 11.46], [0.16, 4.64, 11.59], [4.21, 0.27, 11.74], [-0.08, 15.01, 12.09], [2.79, 12.22, 12.13], [3.97, 8.76, 12.14], [2.75, 15.26, 12.17], [1.4, 6.82, 12.29], [-0.04, 11.92, 12.46], [1.87, 2.88, 12.61], [4.5, 1.54, 12.7], [5.34, 8.67, 13.03], [2.75, 8.84, 13.24], [4.08, 3.81, 13.43], [1.36, 0.88, 13.59], [4.07, 13.66, 13.86], [1.35, 10.73, 14.02], [2.68, 5.7, 14.21], [0.09, 5.87, 14.42], [0.93, 13.0, 14.76], [3.55, 11.66, 14.85], [0.04, 2.62, 15.0], [4.02, 7.72, 15.16], [2.58, 15.06, 15.29], [1.45, 5.78, 15.32], [2.63, 2.32, 15.33], [-0.01, 15.32, 15.36], [1.21, 14.27, 15.71], [5.3, 9.88, 15.82], [1.28, 2.92, 16.01], [3.94, 10.74, 16.11], [1.74, 7.15, 16.12], [2.71, 9.69, 16.22], [1.45, 4.51, 16.32], [4.11, 0.99, 16.8], [1.22, 13.83, 17.27], [0.89, 2.11, 17.35], [4.54, 7.59, 17.39], [4.11, 11.64, 17.46], [1.32, 8.71, 17.93], [3.98, 5.18, 18.41], [2.71, 0.0, 18.51], [3.69, 2.54, 18.62], [1.39, 14.73, 18.62], [4.15, 6.77, 18.72], [0.03, 15.59, 18.91], [4.12, 11.21, 19.02], [5.34, 10.16, 19.37], [2.79, 7.38, 19.41], [3.97, 3.91, 19.42], [2.75, 10.42, 19.45], [1.4, 1.97, 19.57], [5.38, 7.08, 19.74], [1.78, 13.81, 19.89], [4.4, 12.47, 19.98], [5.34, 3.82, 20.31], [2.75, 3.99, 20.52], [3.98, 14.75, 20.71], [1.26, 11.81, 20.87], [4.07, 8.82, 21.14], [1.35, 5.88, 21.3], [2.68, 0.85, 21.49], [0.09, 1.02, 21.7], [0.93, 8.15, 22.04], [3.55, 6.81, 22.13], [-0.05, 13.55, 22.28], [4.02, 2.88, 22.44], [2.58, 10.21, 22.57], [1.45, 0.94, 22.59], [2.51, 13.24, 22.67], [-0.01, 10.48, 22.54], [1.2, 9.44, 22.95], [5.28, 5.09, 23.18], [1.15, 13.86, 23.34], [3.91, 5.96, 23.46], [1.76, 2.34, 23.35], [2.72, 4.86, 23.48], [1.33, 15.47, 23.62], [4.03, 11.8, 24.13], [1.03, 8.96, 24.47], [0.71, 13.15, 24.7], [4.66, 2.47, 24.65], [4.0, 6.75, 24.91], [1.16, 4.03, 25.07], [3.69, 0.24, 25.83], [2.51, 10.81, 25.69], [3.43, 13.38, 25.83], [1.22, 9.82, 25.84], [4.02, 1.85, 25.97], [-0.0, 10.86, 26.1], [3.83, 6.13, 26.44], [5.01, 5.01, 26.64], [2.62, 2.53, 26.42], [3.91, 14.63, 26.68], [2.35, 5.47, 26.57], [1.42, 12.59, 26.87], [5.03, 1.99, 27.23], [1.38, 8.76, 27.01], [4.0, 7.04, 27.79], [0.0, 14.57, 27.21], [2.91, 14.72, 27.96], [1.02, 6.93, 28.02], [1.48, 0.63, 27.35], [1.99, 5.05, 49.23], [3.3, 7.02, 48.21], [0.8, 5.03, 47.94], [0.47, 7.03, 48.05], [1.92, 5.05, 46.54], [4.57, 5.06, 46.65], [0.62, 7.0, 45.14], [3.41, 4.99, 45.18], [3.3, 7.04, 45.17], [4.65, 5.06, 43.74], [1.94, 5.06, 43.73], [3.33, 6.99, 42.3], [0.67, 4.97, 42.29], [0.59, 7.04, 42.3], [1.94, 5.06, 40.88], [4.65, 5.06, 40.87], [0.62, 6.99, 39.43], [3.38, 4.97, 39.43], [3.3, 7.04, 39.44], [4.65, 5.06, 38.01], [1.94, 5.06, 38.0], [3.33, 6.99, 36.57], [0.67, 4.97, 36.57], [0.59, 7.04, 36.58], [1.94, 5.04, 35.17], [4.66, 5.05, 35.14], [0.6, 6.97, 33.76], [3.4, 4.93, 33.71], [3.27, 7.04, 33.74], [4.62, 5.08, 32.32], [1.94, 5.03, 32.33], [3.29, 6.94, 30.82], [0.73, 4.92, 31.03], [0.39, 6.93, 30.73], [1.69, 5.02, 29.51], [2.01, 1.11, 49.23], [3.33, 3.07, 48.21], [0.83, 1.08, 47.94], [0.49, 3.08, 48.05], [1.95, 1.11, 46.54], [4.6, 1.11, 46.65], [0.64, 3.05, 45.14], [3.44, 1.04, 45.18], [3.32, 3.1, 45.17], [4.68, 1.12, 43.74], [1.96, 1.12, 43.73], [3.35, 3.04, 42.3], [0.69, 1.02, 42.29], [0.61, 3.1, 42.3], [1.96, 1.12, 40.88], [4.68, 1.12, 40.87], [0.64, 3.04, 39.43], [3.4, 1.02, 39.43], [3.33, 3.1, 39.44], [4.68, 1.12, 38.01], [1.96, 1.12, 38.0], [3.35, 3.04, 36.57], [0.69, 1.02, 36.57], [0.61, 3.1, 36.58], [1.96, 1.09, 35.16], [4.69, 1.09, 35.12], [0.64, 3.04, 33.77], [3.46, 1.06, 33.66], [3.34, 3.07, 33.79], [4.68, 1.04, 32.28], [1.97, 1.15, 32.3], [3.67, 3.65, 28.66], [0.81, 1.29, 30.97], [0.24, 3.08, 30.82], [1.94, 1.34, 29.52], [1.94, 12.94, 49.23], [3.26, 14.91, 48.21], [0.75, 12.92, 47.94], [0.42, 14.92, 48.05], [1.88, 12.95, 46.54], [4.53, 12.95, 46.65], [0.57, 14.89, 45.14], [3.37, 12.88, 45.18], [3.25, 14.93, 45.17], [4.61, 12.95, 43.74], [1.89, 12.95, 43.73], [3.28, 14.88, 42.3], [0.62, 12.86, 42.29], [0.54, 14.93, 42.3], [1.89, 12.95, 40.88], [4.61, 12.95, 40.87], [0.57, 14.88, 39.43], [3.33, 12.86, 39.43], [3.26, 14.93, 39.44], [4.61, 12.95, 38.01], [1.89, 12.95, 38.0], [3.28, 14.88, 36.57], [0.62, 12.86, 36.57], [0.54, 14.93, 36.58], [1.9, 12.93, 35.14], [4.62, 12.94, 35.07], [0.57, 14.91, 33.71], [3.35, 12.9, 33.67], [3.23, 14.92, 33.69], [4.51, 12.97, 32.12], [1.88, 12.97, 32.24], [3.25, 15.01, 30.55], [0.67, 13.04, 30.92], [0.49, 14.97, 30.74], [1.64, 12.73, 29.47], [1.96, 9.0, 49.23], [3.28, 10.96, 48.21], [0.78, 8.98, 47.94], [0.44, 10.97, 48.05], [1.9, 9.0, 46.54], [4.55, 9.0, 46.65], [0.6, 10.94, 45.14], [3.39, 8.93, 45.18], [3.28, 10.99, 45.17], [4.63, 9.01, 43.74], [1.92, 9.01, 43.73], [3.31, 10.93, 42.3], [0.64, 8.91, 42.29], [0.57, 10.99, 42.3], [1.92, 9.01, 40.88], [4.63, 9.01, 40.87], [0.6, 10.93, 39.43], [3.36, 8.91, 39.43], [3.28, 10.99, 39.44], [4.63, 9.01, 38.01], [1.92, 9.01, 38.0], [3.31, 10.93, 36.57], [0.64, 8.91, 36.57], [0.57, 10.99, 36.58], [1.92, 9.02, 35.18], [4.65, 9.01, 35.1], [0.58, 10.95, 33.71], [3.36, 8.91, 33.71], [3.26, 11.01, 33.64], [4.49, 8.92, 32.21], [1.84, 8.95, 32.39], [3.22, 10.94, 30.63], [0.71, 8.99, 30.99], [0.4, 10.86, 30.91], [1.91, 8.84, 29.7]], "largest_force_eV_per_A": 0.079}, "notes_on_the_results": {"warnings": ["Alone, the slab of La₂Si₂O₇ has states deep in its gap, as a face that isn't fully reconstructed does. Its bare levels, the dipole and the work may therefore be far from a real surface's, and so may the line-up where the crystals hardly bond.", "The slab of BaTiO₃ carries a field, by which its levels are put 0.42 eV lower at the interface than in its middle. The values are less sure for that.", "BaTiO₃'s bare levels, and so the dipole, are those of its partly filled plane, and may be far from a real surface's. So may the line-up, where the crystals hardly bond.", "The joined cell has rearranged, moving an atom of La in La₂Si₂O₇ by 1.3 Å and an atom of Ba in BaTiO₃ by 2.3 Å, and another search could end elsewhere.", "The crystals have begun to react or mix, and the values include that. These atoms have lost at least half of their shortest bonds to their own crystal, and are bonded to the other: 1 Ba of BaTiO₃ (from O to O)."]}, "run_times": ["structure search with the learned potential PET-MAD and D3 (272 atoms): 1,303 s on 16 vCPUs (AMD EPYC).", "r²SCAN+rVV10 potentials and edges of a bulk crystal in our DFT code, 2 runs (5 to 44 atoms): 11 to 17 s each on 16 vCPUs (AMD EPYC, Intel Xeon).", "HSE06 band edges of a bulk crystal in our DFT code (44 atoms): 19 s on 60 vCPUs (AMD EPYC).", "HSE06 band edges of a bulk crystal in our DFT code (5 atoms): 19 s on 16 vCPUs (Intel Xeon).", "r²SCAN+rVV10 relaxation of a slab in our DFT code, 3 runs (132 to 272 atoms): 176 to 1,780 s each on 16 vCPUs (AMD EPYC, Intel Xeon).", "r²SCAN+rVV10 single point of a slab in our DFT code, 3 runs (132 to 272 atoms): 67 to 695 s each on 16 vCPUs (AMD EPYC, Intel Xeon)."]}